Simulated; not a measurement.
{"reaction": "MoOCl3 + HN(CH3)2 → MoO(N(CH3)2)Cl2 + HCl", "what": "Protolysis in the gas: the N(CH3)2 of HN(CH3)2 takes the place of Cl on Mo, and that leaves with its H.", "about": "One reaction of two uncharged molecules in the gas. The first is a precursor for atomic layer or chemical vapour deposition, a fragment of one or the product of its earlier exchanges, and the other a co-reactant, etchant, by-product or radical that it may meet. Such reactions run where doses overlap, and are only analogues of those on a surface. The reaction was listed by rule, so the same pair may react faster in another way, and its molecules may never have been made. Each is taken as a monomer, though some, such as BH3 and many of Al's, dimerise. Formulas show which atoms are joined, and no multiple bonds.", "method": {"program": "PySCF 2.15.1, in Gaussian basis sets with density fitting. Elements beyond Kr have scalar-relativistic core potentials, and lighter ones no relativity.", "search": "The learned potential OrbMol-v2 searched each molecule's shapes, conformers and spins. It sought the path from random guesses with the bonds half made, and by drawing the free molecules together, and followed each saddle down on both sides. Isomers of one complex are taken to interconvert freely.", "structures": "The lowest few forms of each molecule and the lowest path's saddles were relaxed in ωB97X-D3(BJ), in def2-TZVP with def2-SVP on C and H. So were that path's intermediates, and the reactants' complex and the deepest one where the potential binds them by over 34 kJ/mol, in one whole spin. That functional also gave the harmonic vibrations (by finite differences), the dipoles, the Mayer bond orders and the Hirshfeld charges, whose free atoms are spherical, spin-restricted Hartree–Fock ones.", "energies": "Single points on those structures in def2-TZVPD, with no counterpoise correction. ωB97M-V is the main method, and each molecule has the spin that is lowest in it. Open shells are unrestricted, and so is a singlet saddle, pair's complex or molecule with a partly filled d shell, where ωB97X-D3(BJ) finds that lower. Those states were tested for stability only in that functional, from which the others start. The d⁰ molecules of Cr, Ru and Os were tested too, unless a doubt says otherwise, but are taken as open shells only where all four functionals prefer that by 8 kJ/mol or more, since exact exchange favours it. Other singlet molecules are restricted and untested. r²SCAN has no exact exchange, and usually puts barriers too low. Spin–orbit coupling is left out, but for the levels of free O, OH and halogen atoms, which are from separate first-order PBE0 runs in our DFT code.", "CCSD(T)": "On restricted Hartree–Fock orbitals with a frozen core, in def2-TZVPP, plus MP2's change on going to def2-QZVPP. It isn't extrapolated to a complete basis. Transition metals' outer s and p shells, and the d shells of Ga to Br and In to I, are correlated in these valence bases with no counterpoise correction, which overbinds their saddles and complexes (by up to 26 kJ/mol, or 39%, in a few tests in MP2).", "thermal_terms": "Ideal gases at 1 bar, of rigid rotors with unscaled harmonic vibrations, each in one conformer. The entropy of modes under about 100 cm⁻¹ is damped by Grimme's formula. All the methods share these terms.", "rates": "Transition-state theory from the free reactants over each saddle, with Eckart's tunnelling. That is in series with their meeting, as hard spheres 5 Å across, and with the products' parting, by detailed balance with such a meeting (or for a single product, with its falling apart at kT/h). They're forward rates, in the limit of high pressure, with any complex in a steady state. An error of 10 kJ/mol changes one eightfold at 300 °C. The shared entropies' error can be tenfold too, and isn't in the spread."}, "known_errors": ["Against measurements on small molecules, ωB97M-V missed three of our five marks. Its reaction enthalpies are off by 7 kJ/mol on average (8%) in 27 cases with no transition metal, which passed, and by 20 (24%) in 14 with one, which missed. Its 16 rates of abstraction are off threefold on average, which passed. Its 12 other rates are off twentyfold, and their changes between like cases by 106%, which missed. The worst are its only two of transition metals: Ti(NMe2)4 with NH3 is ten million times too slow, for no known reason, and Fe(CO)4 with H2, which changes spin, 20,000 times too fast. Its 20 activation energies are off by 7 kJ/mol (42%), which missed. In that order CCSD(T), which lacks that Ti case, is off by 6%, 16%, elevenfold, eightfold and 21%. Four more cases have no calculated rate. Nearly all the rates are of silanes and germanes, and none is of Mo, W, Ru, Rh or Ir, nor of an exchange between centres, a silylation, an addition to an oxo or a transfer of O.", "In 47 random cases with a rate, most of them small, a separate search from other random starts gave one over ten times higher in 1 (2%), by 300,000 times, and over ten times lower in 2.", "DFT refines only the potential's lowest saddle for a stage, unless that fails. "], "molecules": {"MoOCl3": {"spin": "doublet", "reacting_bonds": ["Mo–Cl 2.24 Å, order 1.09"], "charges_e": ["Mo +0.76"], "dipole_D": 0.93, "symmetry_number": 1}, "HN(CH3)2": {"spin": "singlet", "reacting_bonds": ["H–N 1.01 Å, order 0.98"], "dipole_D": 1.07, "symmetry_number": 1}, "MoO(N(CH3)2)Cl2": {"spin": "doublet", "reacting_bonds": ["Mo–N 1.88 Å, order 1.13"], "charges_e": ["Mo +0.73"], "dipole_D": 5.74, "symmetry_number": 1}, "HCl": {"spin": "singlet", "reacting_bonds": ["H–Cl 1.28 Å, order 0.99"], "dipole_D": 1.26, "symmetry_number": 1}}, "reaction_enthalpy_at_298_K_kJ_mol": {"ωB97M-V": -5.5, "PW6B95-D3(BJ)": -1.7, "PBE0-D3(BJ)": -4.7, "r²SCAN-D4": -3.0, "CCSD(T)": -12.4, "range": "10.7 kJ/mol, of values near zero", "signs": "too near zero to tell"}, "of_which_zero_point_kJ_mol": -11.4, "reaction_entropy_at_298_K_J_mol_K": -32.3, "ωB97M-V_reaction_free_energy_at_1_bar_kJ_mol": {"100 °C": 6.7, "200 °C": 9.8, "300 °C": 12.8, "400 °C": 15.7}, "paths": [{"whole_spin": "doublet", "tries": 152, "path": "The lowest found. A lower one may exist.", "stages": [{"imaginary_mode_cm-1": "262i", "enthalpy_over_the_free_reactants_at_298_K_kJ_mol": {"ωB97M-V": 11.8, "PW6B95-D3(BJ)": 15.6, "PBE0-D3(BJ)": 6.3, "r²SCAN-D4": 4.5, "range": "11.1 kJ/mol, 116% of their mean size", "signs": "agree"}, "of_which_zero_point_kJ_mol": -7.9, "entropy_at_298_K_J_mol_K": -182.7, "parting": ["Mo–Cl 2.81 Å, order 0.37", "H–N 1.74 Å, order 0.09"], "forming": ["Mo–N 1.97 Å, order 0.89", "H–Cl 1.35 Å, order 0.80"], "charge_on_the_first_reactants_atoms_e": -0.1, "spin_on_them": 0.94, "structure_Å": "Mo 0.00 0.00 0.00; Cl 0.84 1.38 2.30; Cl 2.22 -0.20 -0.46; Cl -0.72 -1.54 -1.52; O -0.79 1.35 -0.50; C -0.40 -2.43 1.61; H -1.16 -3.01 1.06; H 0.59 -2.64 1.16; H -0.37 -2.77 2.66; N -0.69 -1.00 1.56; H 0.30 0.14 2.41; C -1.99 -0.65 2.12; H -2.07 -1.01 3.16; H -2.81 -1.11 1.53; H -2.13 0.44 2.12"}], "lowest_complexes_found": [{"what": "the reactants' complex", "enthalpy_over_the_free_reactants_at_298_K_kJ_mol": {"ωB97M-V": -152.9, "PW6B95-D3(BJ)": -143.2, "PBE0-D3(BJ)": -148.1, "r²SCAN-D4": -143.0, "range": "9.9 kJ/mol, 7% of their mean size", "signs": "agree"}, "entropy_at_298_K_J_mol_K": -188.1, "parting": ["Mo–Cl 2.32 Å, order 0.94", "H–N 1.02 Å, order 0.94"], "forming": ["Mo–N 2.24 Å, order 0.47", "H–Cl 2.59 Å, order 0.00"], "charge_on_the_first_reactants_atoms_e": -0.27, "spin_on_them": 0.98}]}], "rates": {"°C": [100, 200, 300, 400], "log10_rate_constant_cm3_per_molecule_and_s": {"ωB97M-V": [-17.6, -17.1, -16.7, -16.4], "PW6B95-D3(BJ)": [-18.1, -17.5, -17.0, -16.7], "PBE0-D3(BJ)": [-16.8, -16.5, -16.2, -15.9], "r²SCAN-D4": [-16.6, -16.3, -16.0, -15.8], "range": [1.5, 1.2, 1.0, 0.9]}, "ωB97M-V_log10_chance_per_collision": [-8.2, -7.7, -7.3, -7.0], "ωB97M-V_limited_at_300_°C_by": "a saddle", "ωB97M-V_tunnelling_factor_at_the_highest_saddle": [1.1, 1.0, 1.0, 1.0]}, "doubts": ["Some of these results are doubtful; see the notes after them."], "notes_on_the_results": {"doubts": ["At 100 °C and 1 bar a complex's free energy in ωB97M-V is 83 kJ/mol under both the free reactants' and the products'. So once collisions have cooled it the pair can be held there, and the products may come far more slowly than this rate, which counts only free reactants."]}, "run_times": ["search over shapes, conformers and spins, with the learned potential OrbMol-v2, 4 runs (2 to 13 atoms): 10 to 48 s each on 4 vCPUs (AMD EPYC).", "ωB97X-D3(BJ) relaxations and vibrations, and single points in four functionals, in PySCF (5 atoms): 859 s on 16 vCPUs (AMD EPYC).", "ωB97X-D3(BJ) relaxations and vibrations, and single points in four functionals, in PySCF, 2 runs (2 to 10 atoms): 8 to 95 s each on 4 vCPUs (AMD EPYC).", "ωB97X-D3(BJ) relaxations and vibrations, and single points in four functionals, in PySCF (13 atoms): 1,696 s on 8 vCPUs (AMD EPYC).", "search for a reaction's path, with the learned potential OrbMol-v2, 2 runs (15 atoms): 289 to 393 s each on 16 vCPUs (AMD EPYC, Intel Xeon).", "ωB97X-D3(BJ) saddle search and vibrations, and single points in four functionals, in PySCF (15 atoms): 1,856 s on 8 vCPUs (AMD EPYC).", "ωB97X-D3(BJ) relaxation of a complex, its vibrations, and single points in four functionals, in PySCF (15 atoms): 2,471 s on 8 vCPUs (AMD EPYC).", "CCSD(T) in a triple-zeta basis, and MP2 in that and a quadruple-zeta one, in PySCF (5 atoms): 1,049 s on 16 vCPUs (AMD EPYC).", "CCSD(T) in a triple-zeta basis, and MP2 in that and a quadruple-zeta one, in PySCF, 2 runs (2 to 10 atoms): 4 to 91 s each on 4 vCPUs (AMD EPYC).", "CCSD(T) in a triple-zeta basis, and MP2 in that and a quadruple-zeta one, in PySCF (13 atoms): 6,594 s on 32 vCPUs (AMD EPYC)."]}